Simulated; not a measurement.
{"material": "Fd-3m LaRh₂(111) on R-3m MgB₉N(0001)", "family": "metals on semiconductors and insulators", "design": {"substrate": "MgB9N", "film": "LaRh2", "fit": 1}, "method": "One abrupt interface between two stoichiometric slabs in vacuum, at 0 K, with the film strained to the substrate. Indices are on the axes of each space group's standard setting. Each crystal was relaxed beforehand in r²SCAN+rVV10 in VASP. The learned potential PET-MAD ranked its faces and endings, and with D3 chose the arrangement, and but for magnetic metals and some other magnets set the film's thinning and inner displacements and each slab's far face, which DFT holds as they are. r²SCAN+rVV10 in our DFT code (PAW, 480 eV, dipole correction) relaxed up to 6 Å on each side of the interface, and the same atoms of each slab alone, for up to three pairs of endings. The values are those of the pair with the highest work of separation less the cost of its two cuts, which is the potential's less what the bare slabs gain in DFT. Band edges are those of the unstrained bulk crystals in HSE06, plus any spin–orbit shift from r²SCAN in VASP, lined up by the atoms' potentials in each slab's middle, and followed to the interface along any field there.", "check_against_measurements": {"summary": "The barriers were compared with published measurements on 249 pairs, whatever face was measured and with a pair's two barriers related by its measured gap, and were 0.45 eV off for electrons and 0.53 for holes (root mean square), with the largest misses on wide gaps. Their differences between two substrates under one metal beat predicting none, though for electrons only narrowly without the gaps of over 5 eV, but those between two metals on one substrate didn't: they were 0.44 eV off against 0.38, though 70% of those measured at 0.2 eV or more had the right sign. The works were compared with those of 62 pairs, mostly from liquid drops on ceramics or glass and then raised by 28% (the median by which the solid metals' calculated surface energies exceed their liquids' measured surface tensions), and were 0.76 J/m² too high on average, most of all on nitrides, SiC and diamond, and their differences were worse than predicting none (1.04 against 0.54 J/m²). The dipole is unchecked. Where two metals' barriers were calculated to differ by 0.65 eV or more, the measured difference was typically a third of that, so a ranking of metals is the calculation's, and may not hold in real contacts. The 25 electron barriers that were calculated at 0.6 eV or less, with 1.5 eV or more for holes, were 0.5 eV too low on average. About a fifth of the library was added after this comparison: most of its magnets, ordered alloys and semimetals, every crystal of over 24 atoms, and those with Pr, Nd or a noble gas. Eleven electron barriers with those metals, seven of them Cr's, were then 0.77 eV off, or 0.43 without Cr on BN, which was 2.2 eV too low. Three more were stopped unfinished.", "properties": {"electron barrier": {"bar": "missed, with an error in a change of substrate of 0.63 eV, against a bar of 0.40 and 1.31 for predicting no change", "least_change_taken_as_resolved": "0.65 eV"}, "hole barrier": {"bar": "missed, with an error in a change of substrate of 0.80 eV, against a bar of 0.40 and 1.71 for predicting no change", "least_change_taken_as_resolved": "0.8 eV"}}, "failed": {"a barrier's change between two metals on one substrate": "an error of 0.44 eV, against a bar of 0.40 and 0.38 for predicting no change", "work of separation": "an error in a change of 1.04 J/m², against a bar of 0.45 and 0.54 for predicting no change"}}, "known_limit": "Against measurements of liquid metals on crystals with a gap, this method's works of separation did worse than predicting no change. They are those of ideal, clean faces, and can be many times the measured ones, above all on diamond, SiC and nitrides. Our DFT code often warns that a k-mesh, which is shifted off Γ, lacks the crystal's symmetry. For 107 bulk crystals with that warning, the HSE06 gaps were within 0.1 eV of VASP's. Its effect on the slabs is untested.", "warnings": ["Nothing tests how far the two crystals would react in time, or whether this interface could be grown. Other faces, endings or oxygen contents can give very different values."], "caution": "Some of these results are doubtful; see the notes after them.", "substrate": {"formula": "MgB9N", "space_group": "R-3m", "lattice_lengths_A": [5.476, 5.476, 19.963], "face": "(0001)", "cells_in_the_ending": 1, "outer_planes_before_relaxing": "MgB₃, B₃ at 1.4 Å, N at 2.1 Å, B₃ at 2.4 Å", "on_the_relaxed_bare_face": "each element's outermost atom lies at a depth of 0.0 Å for B, 0.0 Å for Mg and 2.1 Å for N", "hse06_gap_eV": 2.35, "r2scan_rvv10_gap_without_spin_orbit_coupling_eV": 1.86, "spin_orbit_coupling_included": false, "bare_ionisation_energy_eV": 5.43, "bare_electron_affinity_eV": 3.08}, "film": {"formula": "LaRh2", "space_group": "Fd-3m", "lattice_lengths_A": [7.628, 7.628, 7.628], "face": "(111)", "cells_in_the_ending": 1, "outer_planes_before_relaxing": "Rh, La at 0.6 Å, Rh₃ at 2.2 Å", "on_the_relaxed_bare_face": "each element's outermost atom lies at a depth of 0.0 Å for Rh and 0.3 Å for La", "note": "The lattice lengths are the unstrained crystal's, and the bare levels the strained film's.", "bare_work_function_eV": 3.05}, "fit": "1 cell of LaRh₂(111) on 1 of MgB₉N(0001), with [01-1] along [1-210], in 26.0 Å² and 84 atoms; the film is strained by +1.5% and +1.5% in the plane and −1.3% along its normal", "values": {"electron_barrier_eV": 1.27, "hole_barrier_eV": 1.08, "work_of_separation_J_per_m2": 3.48, "shortest_distance_across_A": 2.08, "interface_dipole_eV": -1.3}, "standard_errors": {"work_of_separation_J_per_m2": 0.02, "electron_barrier_eV": 0.25, "hole_barrier_eV": 0.25, "interface_dipole_eV": 0.25, "shortest_distance_across_A": 0.1}, "definitions": {"electron_barrier_eV": "The substrate's conduction edge less the Fermi level.", "hole_barrier_eV": "The Fermi level less the substrate's valence edge.", "work_of_separation_J_per_m2": "The energy to part the interface into two relaxed slabs, with the film still strained.", "shortest_distance_across_A": "The shortest distance between an atom of the substrate and one of the film.", "interface_dipole_eV": "How far joining raises the film's levels against the substrate's, from where a common vacuum level puts them.", "standard_errors": "Rough allowances for tied endings, a field in a slab, charge in r²SCAN's bands or a semimetal's gap on the k-mesh. They aren't statistical, and leave out the method's own error."}, "search": ["the learned potential PET-MAD, with D3's dispersion, relaxed 32 placings of 2 pairs of endings, and has a work of separation of 3.28 J/m² for this one", "MgB₉N ends, before relaxing and in one cell of its face, in MgB₃, B₃ at 1.4 Å, N at 2.1 Å, B₃ at 2.4 Å", "LaRh₂ ends, before relaxing and in one cell of its face, in Rh, La at 0.6 Å, Rh₃ at 2.2 Å"], "other_endings": ["in the same DFT with LaRh₂ ending in La, Rh₃ at 1.7 Å, which ranks 0.03 J/m² behind: electron barrier 0.78 eV, hole barrier 1.58 eV, dipole −1.80 eV and work of separation 3.44 J/m², with a bare work function of 2.06 eV for LaRh₂ and Rh–B nearest across (its joined cell's furthest atom, of La, moved 0.82 Å; less sure, for a field in a slab and states deep in a bare slab's gap)", "another pair of endings ties with the first, in this ranking or in the potential's alone, so its values could have come first"], "bonding": "shortest distance across 2.08 Å (Rh–B, the film's atom first); contacts within 1.17 times their covalent radii and 0.7 Å of both atoms' shortest: Rh–B 11.6 per nm² at 2.08–2.63 Å, La–B 15.4 per nm² at 2.76–3.21 Å", "structure": {"cell_A": [[5.476, 0.0, 0.0], [-2.738, 4.742, 0.0], [0.0, 0.0, 46.08]], "symbols": "Mg B B B B B B N B B B B B B N B B B B B B Mg Mg B B B B B B N B B B B B B N B B B B B B Mg Mg B B B B B B N B B B B B B N B B B B B B Mg La Rh Rh Rh La Rh La Rh Rh Rh La Rh La Rh Rh Rh La Rh", "substrate_atoms": 66, "positions_from_the_learned_potential_A": [[5.45, 0.01, 6.79], [3.55, 2.05, 6.89], [1.94, 2.05, 6.9], [2.74, 0.66, 6.9], [-0.87, 2.66, 8.04], [0.87, 2.66, 8.04], [0.0, 4.17, 8.04], [-2.74, 4.74, 8.86], [1.45, 4.0, 9.13], [-1.45, 4.0, 9.13], [0.0, 1.49, 9.13], [4.02, 2.32, 9.74], [1.46, 2.32, 9.74], [2.74, 0.1, 9.74], [2.74, 1.58, 10.09], [0.88, 3.67, 10.79], [-0.88, 3.67, 10.79], [0.0, 2.14, 10.79], [1.87, 4.24, 12.04], [-1.87, 4.24, 12.04], [-0.0, 1.01, 12.04], [2.74, 1.58, 12.18], [-0.0, 3.16, 13.34], [0.87, 0.5, 13.48], [4.6, 0.5, 13.48], [2.74, 3.74, 13.48], [1.85, 1.07, 14.74], [3.62, 1.07, 14.74], [2.74, 2.6, 14.74], [-0.0, 3.16, 15.43], [-1.28, 2.42, 15.77], [1.28, 2.42, 15.77], [-0.0, 4.64, 15.77], [1.28, 0.74, 16.41], [4.19, 0.74, 16.41], [2.74, 3.26, 16.41], [0.0, 0.0, 16.75], [3.62, 2.09, 17.44], [1.85, 2.09, 17.44], [2.74, 0.56, 17.44], [-0.87, 2.66, 18.69], [0.87, 2.66, 18.69], [-0.0, 4.17, 18.69], [0.0, 0.0, 18.84], [2.74, 1.58, 20.0], [0.87, 3.66, 20.14], [-0.87, 3.66, 20.14], [-0.0, 2.16, 20.14], [1.85, 4.23, 21.39], [-1.85, 4.23, 21.39], [-0.0, 1.02, 21.39], [2.73, 1.58, 22.1], [1.45, 0.84, 22.44], [4.02, 0.84, 22.43], [2.74, 3.06, 22.43], [1.28, 3.9, 23.05], [-1.29, 3.89, 23.06], [-0.01, 1.68, 23.06], [-0.0, 3.16, 23.37], [0.87, 0.5, 24.12], [4.6, 0.5, 24.11], [2.73, 3.73, 24.11], [1.92, 1.11, 25.28], [3.55, 1.02, 25.29], [2.65, 2.57, 25.29], [0.07, 3.19, 25.49], [0.36, 3.39, 39.29], [3.1, 3.35, 37.88], [4.45, 1.02, 37.87], [1.76, 1.02, 37.87], [0.36, 3.37, 36.12], [0.37, 0.21, 35.79], [3.1, 1.79, 35.19], [0.37, 1.8, 33.56], [-1.01, 4.17, 33.55], [1.73, 4.17, 33.55], [3.11, 1.8, 31.88], [0.37, 3.37, 31.41], [0.36, 0.21, 30.72], [3.05, 0.18, 29.24], [1.68, 2.55, 29.24], [-0.95, 2.61, 29.15], [0.15, 0.08, 27.17], [3.19, 1.84, 27.14]], "relaxed_positions_A": [[5.45, 0.01, 6.79], [3.55, 2.05, 6.89], [1.94, 2.05, 6.9], [2.74, 0.66, 6.9], [-0.87, 2.66, 8.04], [0.87, 2.66, 8.04], [0.0, 4.17, 8.04], [-2.74, 4.74, 8.86], [1.45, 4.0, 9.13], [-1.45, 4.0, 9.13], [0.0, 1.49, 9.13], [4.02, 2.32, 9.74], [1.46, 2.32, 9.74], [2.74, 0.1, 9.74], [2.74, 1.58, 10.09], [0.88, 3.67, 10.79], [-0.88, 3.67, 10.79], [0.0, 2.14, 10.79], [1.87, 4.24, 12.04], [-1.87, 4.24, 12.04], [0.0, 1.01, 12.04], [2.74, 1.58, 12.18], [0.0, 3.16, 13.34], [0.87, 0.5, 13.48], [4.6, 0.5, 13.48], [2.74, 3.74, 13.48], [1.85, 1.07, 14.74], [3.62, 1.07, 14.74], [2.74, 2.6, 14.74], [0.0, 3.16, 15.43], [-1.28, 2.42, 15.77], [1.28, 2.42, 15.77], [0.0, 4.64, 15.77], [1.28, 0.74, 16.41], [4.19, 0.74, 16.41], [2.74, 3.26, 16.41], [0.0, 0.0, 16.75], [3.62, 2.09, 17.44], [1.85, 2.09, 17.44], [2.74, 0.56, 17.44], [-0.87, 2.66, 18.69], [0.87, 2.66, 18.69], [0.0, 4.17, 18.69], [0.0, 0.0, 18.84], [2.74, 1.58, 20.0], [0.87, 3.66, 20.14], [-0.87, 3.66, 20.14], [0.0, 2.16, 20.14], [1.85, 4.23, 21.39], [-1.86, 4.22, 21.39], [-0.01, 1.02, 21.39], [2.72, 1.57, 22.09], [1.44, 0.83, 22.43], [4.01, 0.83, 22.42], [2.72, 3.05, 22.42], [1.27, 3.9, 23.05], [-1.3, 3.89, 23.06], [-0.02, 1.68, 23.06], [-0.01, 3.15, 23.36], [0.86, 0.5, 24.1], [4.58, 0.5, 24.11], [2.72, 3.72, 24.11], [1.95, 1.13, 25.22], [3.56, 1.03, 25.34], [2.67, 2.57, 25.34], [0.04, 3.18, 25.43], [0.64, 3.56, 39.29], [3.38, 3.53, 37.88], [4.73, 1.2, 37.87], [2.03, 1.2, 37.87], [0.64, 3.55, 36.12], [0.64, 0.39, 35.78], [3.38, 1.97, 35.19], [0.65, 1.98, 33.56], [-0.73, 4.35, 33.55], [2.0, 4.34, 33.55], [3.39, 1.98, 31.9], [0.65, 3.55, 31.41], [0.62, 0.39, 30.71], [3.28, 0.38, 29.27], [1.96, 2.74, 29.25], [-0.67, 2.77, 29.2], [0.2, 0.11, 27.1], [3.48, 2.0, 27.18]], "largest_force_eV_per_A": 0.049}, "notes_on_the_results": {"warnings": ["The slab of MgB₉N carries a field, by which its levels are put 0.22 eV lower at the interface than in its middle. The values are less sure for that.", "Alone, the slab of MgB₉N has states deep in its gap, as a face that isn't fully reconstructed does. Its bare levels, the dipole and the work may therefore be far from a real surface's, and so may the line-up where the crystals hardly bond."]}, "run_times": ["structure search with the learned potential PET-MAD and D3 (84 atoms): 256 s on 16 vCPUs (AMD EPYC).", "r²SCAN+rVV10 potentials and edges of a bulk crystal in our DFT code (22 atoms): 4 s on 16 vCPUs (AMD EPYC).", "HSE06 band edges of a bulk crystal in our DFT code (22 atoms): 10 s on 16 vCPUs (Intel Xeon).", "r²SCAN+rVV10 relaxation of a slab in our DFT code, 2 runs (66 to 84 atoms): 115 to 149 s each on 16 vCPUs (AMD EPYC).", "r²SCAN+rVV10 single point of a slab in our DFT code, 2 runs (66 to 84 atoms): 76 to 180 s each on 16 vCPUs (AMD EPYC).", "r²SCAN+rVV10 relaxation of a slab in our DFT code, 3 runs (18 to 84 atoms): 100 to 1,021 s each on 16 vCPUs (AMD EPYC).", "r²SCAN+rVV10 single point of a slab in our DFT code, 3 runs (18 to 84 atoms): 54 to 849 s each on 16 vCPUs (AMD EPYC, Intel Xeon)."]}